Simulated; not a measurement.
{"film": "amorphous In–Ga–Zn oxide (In:Ga:Zn = 1:2:1)", "defect": "one H in an oxygen vacancy", "series": "Single H atoms in oxygen vacancies in amorphous In–Ga–Zn oxide (In:Ga:Zn = 1:2:1), from site to site", "method": "Plane-wave PAW DFT in our DFT code, at the one k-point (¼, ¼, ¼) and at the film's own fixed lattice. r²SCAN found the structures, with the middle of a smooth cutoff at 330 eV in the searches and then at 540 eV. HSE06, DD-PBE0 and HISS are single points at those structures, at 510 eV. DD-PBE0 has 1/ε∞ = 0.287 of exact exchange, by the film's calculated ε∞, and HISS is a double range-separated hybrid. An even number of electrons was relaxed without spin, and then tested for a lower magnetic state in r²SCAN, but in the hybrids only at saddles with a narrow gap. \"HSE06, relaxed\" is no single point, but has each structure converged again in HSE06. At each charge DFT relaxed starting structures about the site, and for a full shell that stayed there a learned potential proposed more. The lowest form at the site was taken, which needn't be the lowest in the cell. Where hops were searched, it then settled, step by step, into any lower minimum that it reaches with its electrons kept, either over less than 0.2 eV or, if that minimum is no hop away, by a way no higher than its lowest hop. Values are for the settled form unless they say otherwise. Only forms with the H on metal were searched, and a hydroxyl beside trapped electrons may lie lower. Further electrons count as the defect's if a metal within 4.2 Å of the H has a good share of them, so their trap may be a new bond beside it. Some starts at −1 moved metals or an O by 1 to 3 Å to make room for one, and how fast such a form arises is unknown. The learned potential followed up only the first round of those starts, and only where that gave a new or lower form. A hop moves an O or H by over 1.5 Å to another site, or changes what an H is bonded to. It keeps any trapped electrons at every minimum and saddle on its way, and in r²SCAN has a barrier back of at least 0.15 eV. Its barrier is r²SCAN's highest saddle over the start, with no zero-point energy or correction for images. Where it has several, those within 0.1 eV of that one were tested too, and some lower ones, as where its prefactor is large. Its rate adds the waiting time over any of them that lengthens the wait by a quarter or more in some method. An untested one may still be the slowest. A rate is along that one way, and counts no time in any minimum but the start. A hop's end may fall further. A single hop may be undone, so these aren't the activation energies of diffusion. Climbing-image nudged elastic bands (NEBs) ran towards the likeliest neighbouring minima. A saddle was sought at each hump, and any that converged was relaxed down both sides, until saddles, or NEBs with no hump, joined the two ends, or a few rounds had run. The lowest hops found are given, with each sort of end in turn. Rates are from harmonic transition-state theory with quantum modes and no thermal expansion, times Skodje and Truhlar's tunnelling factor for a parabolic barrier. A prefactor is one saddle's rate divided by exp(−barrier/kT), so it includes the zero-point energy, which the barrier leaves out. Every method's rate has r²SCAN's prefactor, in which any other mode within 15 cm⁻¹ of zero counts as 15. The modes are the whole cell's, at the lower cutoff. Structures and charges are r²SCAN's. In, Ga and Zn count as bonded to O within 2.65, 2.35 and 2.5 Å, and to H within 2.45, 2.2 and 2.25. A bond to O is broken or made if it passes that by 0.15 Å on both sides. Coordinates are in Å from the O, the vacant site, the H or the middle of two H.", "film's_making": "The film is modelled by 8 cubic, periodic and stoichiometric cells of 171 atoms, with no surface and no hydrogen of their own. A learned potential cooled each from a melt, at 10 K/ps from 1,900 to 700 K, at no pressure. r²SCAN relaxed the cells to zero pressure, though a cube keeps a shear stress of about 1 GPa, and aged them: it put a vacancy (neutral, and +2) or a proton at each O, or a hydride beside each metal atom, relaxed, undid that and relaxed again, and kept any form that was over 0.04 eV lower with no O–O or metal–metal bond. A wider search can still find lower ones. A sputtered or ALD film isn't made so, and its structure may differ.", "known_errors": "At 34 sites r²SCAN's search was repeated with twice the effort and another seed. Of their 50 lowest barriers, 37 stayed within 0.05 eV. The rest moved by a median of 24%, and three several-fold, mostly as the defect began in another form. At the full cutoff and with opposite finite differences, 12 hops' r²SCAN prefactors moved by 0.08 of a decade (root mean square; 20%), but the harmonic approximation itself wasn't tested. Converged again in cells eight times as large, in r²SCAN at the lower cutoff, 61 barriers moved by 0.10 eV (root mean square; 12% of their mean), and most where the defect rearranges the film widely. Nine more had saddles whose filled level lay over r²SCAN's conduction edge or within 0.3 eV of it, and at least four of those ionised. Even with their electrons kept at the defect, the nine fell by 25% on average (17% in HSE06 at those structures), and two by over 75%. At the same structures, 31 r²SCAN barriers differed in VASP by 0.05 eV (root mean square; 6%). Against the RPA at the same structures, 36 barriers of defects with H were on average 12% lower in r²SCAN, and 7 to 8% in HSE06 and DD-PBE0, while HISS's scattered by 12%. For 24 of bare vacancies, the root mean square difference was 5% in HSE06 and DD-PBE0, 10% in r²SCAN and 14% in HISS.", "lab_check": "We found no measured barrier or rate that is known to be this defect's, so these values are unchecked. Models of films' anneals and transistors' drift that were built on like calculations have missed their tests against measurements.", "cell": {"atoms": "In18 Ga36 Zn18 O99", "side_Å": 12.88, "film's_density_g/cm³": 5.66}, "site": "cell 2, site 98 (InGaZn), an O that was chosen at random, apart from its cell's others", "charges": [{"charge": "+1", "start": {"vacant_O_site_in_the_perfect_film": {"its_metals_(and_how_many_O_each_has)": "Ga at 1.83 Å (4 O), In at 2.06 Å (5 O), Zn at 2.19 Å (5 O)", "Bader_charge_e": -1.26, "electron's_potential_energy_over_the_mean_at_O_eV": 0.46}, "hydrogen_is": "H on metal", "hydrogen": [{"nearest_O_Å": 2.514, "its_metals": "Ga at 1.66 Å (3 O), In at 1.93 Å (4 O)", "Bader_charge_e": -0.42}]}, "search": "36 relaxations at neighbouring places, 26 NEBs and 35 saddles", "hops": [{"hop": "from H on metal to a hydroxyl", "saddles_on_the_way": 1, "H_moves_Å": [1.61], "film's_change": {"furthest_move": "Ga by 0.40 Å", "bonds_broken": "1 Ga–O and 1 Zn–O"}, "saddle": {"its_unstable_mode_moves_most": "H", "hydrogen": [{"nearest_O_Å": 1.412, "next_O_Å": 2.84, "between_those_O_Å": 2.92, "nearest_O's_metals": "Ga at 1.91 Å (4 O), Ga at 1.92 Å (4 O), In at 2.65 Å (6 O)", "its_metals": "Ga at 2.04 Å (3 O), In at 2.19 Å (4 O)", "Bader_charge_e": 0.04}], "atoms_within_3.5_Å_of_the_moving_H_xyz": "H 0.00 0.00 0.00; O 0.79 0.86 0.79; Ga -1.73 -0.66 -0.84; In 0.87 -1.36 -1.49; Ga 0.44 2.57 -0.02; O -1.33 2.48 -0.37; O -1.30 -1.37 2.16; Ga 2.55 0.51 1.46; O 0.79 -2.89 0.17; O 1.09 0.38 -2.86; O -3.19 0.36 -0.29; O -2.00 -2.51 -0.33; Ga -0.83 -2.98 1.22; O -1.83 -0.67 -2.70; Zn -2.69 1.97 1.02", "imaginary_wavenumber_cm⁻¹": 1338}, "end": {"hydrogen_is": "a hydroxyl", "hydrogen": [{"nearest_O_Å": 0.978, "next_O_Å": 2.54, "between_those_O_Å": 3.28, "nearest_O's_metals": "Ga at 2.00 Å (5 O), Ga at 2.02 Å (4 O), In at 2.51 Å (6 O)", "Bader_charge_e": 0.58}], "trapped_electrons": {"of_the_highest_filled_level": "Ga with 3 O has 19% (and gains 0.60 e), In with 4 O has 15% (and gains 0.49 e)", "closest_of_those_metals": "Ga–In at 2.66 Å, against 3.12 in the perfect film"}}, "end_over_the_start_eV": {"r²SCAN": 0.14, "HSE06": 0.1, "DD-PBE0": 0.13, "HISS": 0.26, "HSE06, relaxed": 0.1}, "barrier_eV": {"r²SCAN": 0.87, "HSE06": 0.94, "DD-PBE0": 1.01, "HISS": 1.19, "HSE06, relaxed": 0.95}, "barrier's_range_across_methods": {"eV": 0.32, "percent_of_their_mean": 32}, "zero-point_change_eV": -0.13, "rates": {"100 °C": {"prefactor_THz": 6700.0, "log10_of_the_rate_per_second": {"r²SCAN": 4.0, "HSE06": 3.1, "DD-PBE0": 2.2, "HISS": -0.2, "HSE06, relaxed": 2.9}, "range_in_decades": 4.3, "H's_rate_over_D's": 5.3}, "250 °C": {"prefactor_THz": 1400.0, "log10_of_the_rate_per_second": {"r²SCAN": 6.7, "HSE06": 6.1, "DD-PBE0": 5.5, "HISS": 3.7, "HSE06, relaxed": 6.0}, "range_in_decades": 3.0, "H's_rate_over_D's": 2.5}, "400 °C": {"prefactor_THz": 770.0, "log10_of_the_rate_per_second": {"r²SCAN": 8.3, "HSE06": 7.8, "DD-PBE0": 7.4, "HISS": 6.0, "HSE06, relaxed": 7.7}, "range_in_decades": 2.4, "H's_rate_over_D's": 2.0}}}, {"hop": "from H on metal to a hydroxyl", "saddles_on_the_way": 1, "H_moves_Å": [2.18], "film's_change": {"furthest_move": "Zn by 0.25 Å"}, "saddle": {"its_unstable_mode_moves_most": "H", "hydrogen": [{"nearest_O_Å": 1.422, "next_O_Å": 2.47, "between_those_O_Å": 2.83, "nearest_O's_metals": "Ga at 1.88 Å (4 O), Zn at 1.98 Å (4 O), Zn at 2.16 Å (5 O)", "its_metals": "Ga at 1.77 Å (3 O)", "Bader_charge_e": 0.07}], "atoms_within_3.5_Å_of_the_moving_H_xyz": "H 0.00 0.00 0.00; O -0.29 1.38 0.16; Ga -1.00 -1.43 -0.30; Ga 1.49 1.76 0.66; O 1.79 0.22 1.69; O -2.44 -0.39 0.31; Zn -1.84 1.14 1.64; In 1.70 -2.02 -0.81; Zn -1.14 2.13 -1.47; O -1.10 -1.46 -2.16; O 1.93 -0.34 -2.20; Zn 0.23 0.04 -2.97; O -1.15 -3.24 0.28; O 2.42 2.38 -0.79", "imaginary_wavenumber_cm⁻¹": 1257}, "end": {"hydrogen_is": "a hydroxyl", "hydrogen": [{"nearest_O_Å": 0.982, "next_O_Å": 1.88, "between_those_O_Å": 2.72, "nearest_O's_metals": "Ga at 1.93 Å (4 O), Zn at 2.03 Å (4 O), Zn at 2.40 Å (5 O)", "Bader_charge_e": 0.59}], "trapped_electrons": {"of_the_highest_filled_level": "Ga with 3 O has 20% (and gains 0.61 e), In with 4 O has 17% (and gains 0.49 e)", "closest_of_those_metals": "Ga–In at 2.62 Å, against 3.12 in the perfect film"}}, "end_over_the_start_eV": {"r²SCAN": 0.57, "HSE06": 0.51, "DD-PBE0": 0.54, "HISS": 0.65, "HSE06, relaxed": 0.51}, "barrier_eV": {"r²SCAN": 1.37, "HSE06": 1.47, "DD-PBE0": 1.54, "HISS": 1.74, "HSE06, relaxed": 1.48}, "barrier's_range_across_methods": {"eV": 0.38, "percent_of_their_mean": 25}, "zero-point_change_eV": -0.1, "rates": {"100 °C": {"prefactor_THz": 1300.0, "log10_of_the_rate_per_second": {"r²SCAN": -3.4, "HSE06": -4.7, "DD-PBE0": -5.7, "HISS": -8.4, "HSE06, relaxed": -4.9}, "range_in_decades": 5.1, "H's_rate_over_D's": 4.0}, "250 °C": {"prefactor_THz": 370.0, "log10_of_the_rate_per_second": {"r²SCAN": 1.4, "HSE06": 0.4, "DD-PBE0": -0.2, "HISS": -2.2, "HSE06, relaxed": 0.3}, "range_in_decades": 3.6, "H's_rate_over_D's": 2.2}, "400 °C": {"prefactor_THz": 240.0, "log10_of_the_rate_per_second": {"r²SCAN": 4.1, "HSE06": 3.4, "DD-PBE0": 2.9, "HISS": 1.3, "HSE06, relaxed": 3.3}, "range_in_decades": 2.8, "H's_rate_over_D's": 1.8}}}, {"hop": "H moves among the metals", "saddles_on_the_way": 2, "H_moves_Å": [2.82], "film's_change": {"furthest_move": "Ga by 0.78 Å", "move_over_0.5_Å": "1 Ga, 2 Zn and 1 O", "bonds_broken": "2 Zn–O", "bonds_made": "1 Ga–O and 2 Zn–O"}, "saddle": {"its_unstable_mode_moves_most": "H", "hydrogen": [{"nearest_O_Å": 2.483, "its_metals": "Zn at 1.73 Å (4 O), Zn at 2.00 Å (4 O)", "Bader_charge_e": -0.48}], "atoms_within_3.5_Å_of_the_moving_H_xyz": "H 0.00 0.00 0.00; Zn 0.20 -0.26 -1.70; Zn -1.45 1.36 -0.19; Ga -1.63 -1.79 0.38; O -0.48 1.98 1.42; O 2.11 -0.71 -1.24; O -1.22 -1.81 -1.36; O -2.45 -0.20 0.81; Ga 1.31 1.65 1.61; O -1.39 0.82 -2.22; In 1.93 -2.43 -0.05; O 1.69 0.10 2.64; O 2.40 2.13 0.19; Zn 2.95 1.03 -1.26", "imaginary_wavenumber_cm⁻¹": 220}, "end": {"hydrogen_is": "H on metal", "hydrogen": [{"nearest_O_Å": 2.403, "its_metals": "Zn at 1.65 Å (4 O), Zn at 1.75 Å (4 O)", "Bader_charge_e": -0.43}]}, "end_over_the_start_eV": {"r²SCAN": 1.47, "HSE06": 1.5, "DD-PBE0": 1.49, "HISS": 1.54, "HSE06, relaxed": 1.49}, "barrier_eV": {"r²SCAN": 1.67, "HSE06": 1.67, "DD-PBE0": 1.67, "HISS": 1.74, "HSE06, relaxed": 1.67}, "barrier's_range_across_methods": {"eV": 0.08, "percent_of_their_mean": 5}, "zero-point_change_eV": -0.05, "rates": {"100 °C": {"prefactor_THz": 110.0, "log10_of_the_rate_per_second": {"r²SCAN": -8.5, "HSE06": -8.5, "DD-PBE0": -8.5, "HISS": -9.5, "HSE06, relaxed": -8.5}, "range_in_decades": 1.0, "H's_rate_over_D's": 1.6}, "250 °C": {"prefactor_THz": 84.0, "log10_of_the_rate_per_second": {"r²SCAN": -2.1, "HSE06": -2.2, "DD-PBE0": -2.1, "HISS": -2.9, "HSE06, relaxed": -2.2}, "range_in_decades": 0.7, "H's_rate_over_D's": 1.3}, "400 °C": {"prefactor_THz": 75.0, "log10_of_the_rate_per_second": {"r²SCAN": 1.4, "HSE06": 1.4, "DD-PBE0": 1.4, "HISS": 0.8, "HSE06, relaxed": 1.4}, "range_in_decades": 0.6, "H's_rate_over_D's": 1.3}}}]}], "note_on_the_runs": "A run of rough relaxations has up to four, with the time of all and the steps of the longest.", "run_times": ["rough r²SCAN relaxations of a search, in our DFT code, 9 runs (171 atoms): 249 to 591 s each on 8 vCPUs (AMD EPYC).", "rough r²SCAN bands, with their saddles and descents, in our DFT code, 26 runs (171 atoms): 165 to 1,464 s each on 8 vCPUs (AMD EPYC).", "r²SCAN saddle search and single point, in our DFT code, 3 runs (171 atoms): 264 to 282 s each on 8 vCPUs (AMD EPYC).", "single points in HSE06, DD-PBE0, HISS, with the search for lower states, in our DFT code, 6 runs (171 atoms): 36 to 50 s each on one H200.", "HSE06 saddle search and single point, in our DFT code, 3 runs (171 atoms): 34 to 35 s each on one H200.", "r²SCAN relaxation and single point, in our DFT code, 3 runs (171 atoms): 218 to 237 s each on 8 vCPUs (AMD EPYC).", "HSE06 relaxation and single point, in our DFT code, 3 runs (171 atoms): 23 to 46 s each on one H200.", "the whole cell's rough r²SCAN force constants, by finite differences, in our DFT code, 4 runs (171 atoms): 187 to 221 s each on one H200."]}